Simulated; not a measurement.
{"formula": "RhClF8", "space_group": "P-1", "property": "effective masses", "method": {"name": "r²SCAN+rVV10 without spin–orbit coupling or phonons, as the bare bands' conductivity masses, averaged over each edge's carriers at 300 K", "program": "The DFT code and BoltzTraP2 26.3.1"}, "notes": ["A carrier's mass is the harmonic mean over directions.", "The distance to the next band is the least at one k-point, among the states within 0.1 eV of the edge.", "The moments are held in their order, which a real crystal may have lost at 300 K. Another order, even of nearly the same energy, can halve or double a heavy mass.", "Values are capped at 50 mₑ. A heavier mass is only rough, and the interpolation's noise can make it far too light.", "The remaining notes are on the crystal's structure and ground state.", "Without a U, the gap in r²SCAN+rVV10 of a compound with moments on an open d shell can be several times too narrow.", "r²SCAN+rVV10 can choose the wrong magnetic order, or give one to a crystal that really has none."], "caution": "Some of these results are doubtful; see the notes after them.", "structure": {"cell": {"a": 5.287, "b": 5.377, "c": 9.739, "alpha": 80.6, "beta": 78.12, "gamma": 87.87}, "sites": [["Rh", "1a", 0, 0, 0], ["Rh", "1b", 0, 0, 0.5], ["Cl", "2i", 0.3162, 0.6133, 0.2477], ["F", "2i", 0.1083, 0.6696, 0.0712], ["F", "2i", -0.0202, 0.7357, 0.3934], ["F", "2i", 0.2178, 0.1346, 0.0968], ["F", "2i", 0.1378, 0.7782, 0.6282], ["F", "2i", 0.3281, 0.0833, 0.3894], ["F", "2i", 0.2681, 1.0165, 0.8456], ["F", "2i", 0.5358, 0.4213, 0.6229], ["F", "2i", 0.4507, 0.4937, 0.8598]], "relaxed_in": "r²SCAN+rVV10", "starting_structure": "a guess, made by putting other elements into another crystal's structure, and relaxing or resizing it with learned potentials"}, "values": {"electron_mass_mₑ": "over 50", "electron_masses_by_direction_mₑ": {"at 29° from the normal to the bc plane": "over 50", "at 10° from the normal to the ac plane": "over 50", "at 8° from [101]": "over 50"}, "electron_density_of_states_mass_mₑ": 23, "effective_density_of_conduction_states_at_300_K_per_cm3": 2.8e+21, "distance_to_the_next_conduction_band_of_its_spin_eV": 0.02, "hole_mass_mₑ": "over 50", "hole_masses_by_direction_mₑ": {"at 4° from [1−11]": "over 50", "at 14° from [1−1−1]": "over 50", "at 19° from [110]": "over 50"}, "hole_density_of_states_mass_mₑ": 19, "effective_density_of_valence_states_at_300_K_per_cm3": 2.1e+21, "distance_to_the_next_valence_band_of_its_spin_eV": 0.0}, "ground_state": {"method": "r²SCAN+rVV10", "program": "dft", "energy_above_hull_meV_per_atom": 0, "magnetic_order": "antiferromagnetic"}, "notes_on_the_results": {"notes": ["Electrons: 300 mₑ at 29° from the normal to the bc plane, 430 at 10° from the normal to the ac plane and 730 at 8° from [101], with a harmonic mean of 430. Their density-of-states mass, with all bands and valleys, is 22.9 mₑ. At the edge's own wavevector, the next band of its spin lies 0.05 eV higher. Among the states within 0.1 eV of the edge, that vertical distance falls to about 0.02 eV.", "Holes: 57 mₑ at 4° from [1−11], 76 at 14° from [1−1−1] and 370 at 19° from [110], with a harmonic mean of 89. Their density-of-states mass, with all bands and valleys, is 19.1 mₑ. At the edge's own wavevector, the next band of its spin lies 0.05 eV lower. Among the states within 0.1 eV of the edge, that vertical distance falls to zero.", "The gap of these bands, 0.40 eV, is well under HSE06's, 2.00, so their edges may be other states than the real ones, or have other shapes.", "The magnetic cell is twice as large as the crystal's primitive cell. That folds the bands, so the next band can be the same one, brought from another wavevector.", "The remaining notes are on the crystal's structure and ground state.", "The crystal's relaxation moved far from the starting structure.", "The ground state leaves out spin–orbit coupling, which is strong on Rh, and can change or remove the moments, and with them the order and any gap."], "on_the_method": {"known_error": "We have no test on magnets or on crystals of molecules or on bands as narrow as its electrons' and holes', whose masses depend strongly on the functional, and whose real carriers often hop as small polarons."}}, "run_times": {"this_property": ["r²SCAN+rVV10 single point with band energies, 4 runs (40 atoms, 96 k-points, spin-polarised): from 1.8 min (bands at 40 k-points) to 3.7 min (bands at 320 k-points) on 16 vCPUs (Intel Xeon), summing to 10 min.", "BoltzTraP2, band interpolation and Boltzmann transport (40 atoms, 12 bands, 50 irreducible k-points): 4 s on 4 vCPUs (Intel Xeon).", "Together these used 2.8 vCPU-hours."]}}